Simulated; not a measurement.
{"material": "R-3m ScAlCO(01-12) on I-43d Bi₄Si₃O₁₂(100)", "family": "junctions of semiconductors and insulators", "design": {"substrate": "Bi4Si3O12", "film": "ScAlCO", "fit": 1}, "method": "One abrupt interface between two stoichiometric slabs in vacuum, at 0 K, with the film strained to the substrate. Indices are on the axes of each space group's standard setting. Each crystal was relaxed beforehand in r²SCAN+rVV10 in VASP. The learned potential PET-MAD ranked its faces and endings, and with D3 chose the arrangement, and but for magnetic metals and some other magnets set the film's thinning and inner displacements and each slab's far face, which DFT holds as they are. r²SCAN+rVV10 in our DFT code (PAW, 480 eV, dipole correction) relaxed up to 6 Å on each side of the interface, and the same atoms of each slab alone, for up to three pairs of endings. The values are those of the pair with the highest work of separation less the cost of its two cuts, which is the potential's less what the bare slabs gain in DFT. Band edges are those of the unstrained bulk crystals in HSE06, plus any spin–orbit shift, lined up by the atoms' potentials in each slab's middle, and followed to the interface along any field there. The spin–orbit shifts of Bi₄Si₃O₁₂ are HSE06's own, on that build. They're how far the whole zone's edges move, against the mean potential, when the coupling is turned on.", "check_against_measurements": {"summary": "The valence offsets were compared with published measurements on 103 pairs, whatever face was measured, and the conduction offsets on 40, many of them derived from measured gaps. They were 0.91 and 0.93 eV off (root mean square). Half of the valence offsets were within 0.38 eV, but 19 missed by over 1 eV, and the worst by 3.9 eV. Sorted afterwards, those with a face that is said to be made neutral by a partly filled plane, or with a warning of a field, did no better than predicting no change, and those with a gap of over 6 eV were about 1.2 eV off. The work and the dipole are unchecked. About a fifth of the library was added after this comparison: most of its magnets, ordered alloys and semimetals, every crystal of over 24 atoms, and those with Pr, Nd or a noble gas.", "properties": {"valence offset": {"bar": "missed, with a mean error in a change of 0.92 eV, against a bar of 0.35 and 1.76 for predicting no change", "least_change_taken_as_resolved": "0.95 eV"}, "conduction offset": {"bar": "missed, with a mean error in a change of 0.70 eV, against a bar of 0.35 and 1.42 for predicting no change", "least_change_taken_as_resolved": "0.95 eV"}}}, "known_limit": "Our DFT code often warns that a k-mesh, which is shifted off Γ, lacks the crystal's symmetry. For 107 bulk crystals with that warning, the HSE06 gaps were within 0.1 eV of VASP's. Its effect on the slabs is untested.", "warnings": ["Only those faces of Bi₄Si₃O₁₂ that have small cells were tried, so it may have one of lower energy.", "Nothing tests how far the two crystals would react in time, or whether this interface could be grown. Other faces, endings or oxygen contents can give very different values."], "caution": "Some of these results are doubtful; see the notes after them.", "substrate": {"formula": "Bi4Si3O12", "space_group": "I-43d", "lattice_lengths_A": [10.239, 10.239, 10.239], "face": "(100)", "cells_in_the_ending": 1, "outer_planes_before_relaxing": "O, O at 0.6 Å, Si at 1.2 Å, O₃ at 1.7 Å (the cut goes through a plane of Si₂, and leaves it partly filled, with Si)", "on_the_relaxed_bare_face": "each element's outermost atom lies at a depth of 0.0 Å for O, 1.0 Å for Si and 1.4 Å for Bi", "hse06_gap_eV": 4.69, "r2scan_rvv10_gap_without_spin_orbit_coupling_eV": 4.54, "spin_orbit_coupling_included": true, "bare_ionisation_energy_eV": 7.5, "bare_electron_affinity_eV": 2.81}, "film": {"formula": "ScAlCO", "space_group": "R-3m", "lattice_lengths_A": [3.268, 3.268, 30.049], "face": "(01-12)", "cells_in_the_ending": 1, "outer_planes_before_relaxing": "Al, O at 0.3 Å, C at 0.8 Å, Sc₂ at 1.5 Å (the cut goes through a plane of Al₂O, and leaves it partly filled, with Al)", "on_the_relaxed_bare_face": "each element's outermost atom lies at a depth of 0.0 Å for Al, 0.1 Å for O, 0.4 Å for C and 1.1 Å for Sc", "note": "The lattice lengths are the unstrained crystal's, and the bare levels the strained film's.", "hse06_gap_eV": 1.17, "r2scan_rvv10_gap_without_spin_orbit_coupling_eV": 0.6, "spin_orbit_coupling_included": false, "bare_ionisation_energy_eV": 3.88, "bare_electron_affinity_eV": 2.71}, "fit": "3 cells of ScAlCO(01-12) on 1 of Bi₄Si₃O₁₂(100), with [2-1-10] along [001], in 104.8 Å² and 344 atoms; the film is strained by +4.4% and +0.4% in the plane and −1.0% along its normal", "values": {"valence_offset_eV": 2.57, "conduction_offset_eV": -0.95, "work_of_separation_J_per_m2": 1.15, "shortest_distance_across_A": 1.79, "interface_dipole_eV": -1.04, "alignment": "straddling (type I), with the lower conduction edge in ScAlCO and the higher valence edge in ScAlCO"}, "standard_errors": {}, "definitions": {"valence_offset_eV": "The film's valence edge less the substrate's.", "conduction_offset_eV": "The film's conduction edge less the substrate's.", "work_of_separation_J_per_m2": "The energy to part the interface into two relaxed slabs, with the film still strained.", "shortest_distance_across_A": "The shortest distance between an atom of the substrate and one of the film.", "interface_dipole_eV": "How far joining raises the film's levels against the substrate's, from where a common vacuum level puts them."}, "search": ["the learned potential PET-MAD, with D3's dispersion, relaxed 64 placings, and has a work of separation of 1.30 J/m² for this one", "Bi₄Si₃O₁₂ ends, before relaxing and in one cell of its face, in O, O at 0.6 Å, Si at 1.2 Å, O₃ at 1.7 Å (the cut goes through a plane of Si₂, and leaves it partly filled, with Si)", "ScAlCO ends, before relaxing and in one cell of its face, in Al, O at 0.3 Å, C at 0.8 Å, Sc₂ at 1.5 Å (the cut goes through a plane of Al₂O, and leaves it partly filled, with Al)"], "other_endings": [], "bonding": "shortest distance across 1.79 Å (Al–O, the film's atom first); contacts within 1.17 times their covalent radii and 0.7 Å of both atoms' shortest: Al–O 1.9 per nm² at 1.79–1.80 Å, Sc–O 1.9 per nm² at 1.96–2.10 Å, C–Bi 1.0 per nm² at 2.42 Å, Al–Bi 1.0 per nm² at 3.01 Å", "structure": {"cell_A": [[10.239, 0.0, 0.0], [0.0, 10.239, 0.0], [0.0, 0.0, 57.6]], "symbols": "O O Si O O O Bi Bi O Si O O Bi Bi O O O O Si Si O O O O Bi Bi O O Si O O Bi Bi O O O O Si Si O O O O Bi Bi O O Si O O Bi Bi O O O O Si Si O O O O Bi Bi O O Si O O Bi Bi O O O O Si Si O O O O Bi Bi O O Si O O Bi Bi O O O O Si Si O O O O Bi Bi O O Si O O Bi Bi O O O O Si Si O O O O Bi Bi O O Si O O Bi Bi O O O O Si Si O O O O Bi Bi O O Si O Bi Bi O O O Si O O Al O C Sc Sc C O Al Al O C Sc Sc C O Al Al O C Sc Sc C O Al Al O C Sc Sc C O Al Al O C Sc Sc C O Al Al O C Sc Sc C O Al Al O C Sc Sc C O Al Al O C Sc Sc C O Al Al O C Sc Sc C O Al Al O C Sc Sc C O Al Al O C Sc Sc C O Al Al O C Sc Sc C O Al Al O C Sc Sc C O Al Al O C Sc Sc C O Al Al O C Sc Sc C O Al Al O C Sc Sc C O Al Al O C Sc Sc C O Al Al O C Sc Sc C O Al Al O C Sc Sc C O Al Al O C Sc Sc C O Al Al O C Sc Sc C O Al Al O C Sc Sc C O Al Al O C Sc Sc C O Al Al O C Sc Sc C O Al", "substrate_atoms": 152, "positions_from_the_learned_potential_A": [[3.49, 2.33, 6.89], [5.06, 0.03, 6.93], [4.61, 1.43, 7.59], [4.05, 5.01, 8.04], [1.18, 4.82, 8.16], [3.74, 0.78, 8.9], [1.82, 2.1, 8.41], [3.84, 8.92, 8.16], [5.82, 2.28, 8.35], [2.65, 5.07, 8.84], [5.63, 8.19, 8.8], [9.8, 1.55, 8.79], [9.57, 5.41, 9.53], [5.77, 4.24, 9.15], [7.5, 6.41, 9.48], [8.19, 3.72, 9.15], [2.71, 3.66, 9.79], [2.65, 6.43, 9.71], [9.01, 2.44, 9.83], [6.51, 7.58, 10.01], [1.73, 1.22, 10.59], [3.14, 9.02, 10.42], [7.3, 8.87, 10.7], [8.12, 1.49, 10.82], [9.4, 9.43, 10.9], [5.98, 0.85, 10.84], [10.0, 3.43, 10.81], [5.53, 6.95, 11.17], [2.54, 0.01, 11.3], [5.63, 3.02, 11.28], [9.67, 7.29, 11.34], [1.87, 3.36, 11.81], [3.34, 6.97, 11.64], [3.84, 4.78, 12.07], [1.18, 5.47, 11.94], [1.36, 9.54, 12.22], [3.79, 0.63, 12.17], [0.01, 6.4, 12.57], [5.08, 3.88, 12.57], [8.9, 9.62, 12.95], [6.46, 0.61, 12.95], [9.02, 5.5, 13.18], [6.34, 4.73, 13.18], [6.85, 6.85, 13.4], [8.51, 3.39, 13.4], [0.61, 7.29, 13.78], [4.51, 2.95, 13.78], [7.68, 0.0, 13.85], [0.39, 3.17, 13.91], [4.73, 7.06, 13.91], [4.29, 0.83, 14.3], [0.83, 9.41, 14.3], [2.17, 1.34, 14.51], [2.95, 8.9, 14.51], [7.06, 9.02, 14.74], [8.29, 1.22, 14.74], [3.84, 7.68, 15.13], [1.28, 2.56, 15.13], [7.06, 6.34, 15.51], [8.29, 3.9, 15.51], [2.17, 3.78, 15.74], [2.95, 6.46, 15.74], [4.29, 4.29, 15.96], [0.83, 5.95, 15.96], [4.73, 8.29, 16.34], [0.39, 1.95, 16.34], [7.68, 5.12, 16.41], [0.61, 8.06, 16.47], [4.51, 2.17, 16.47], [6.85, 8.51, 16.86], [8.51, 1.73, 16.86], [9.02, 9.85, 17.07], [6.34, 0.39, 17.07], [6.46, 4.51, 17.3], [8.9, 5.73, 17.3], [5.12, 1.28, 17.69], [10.24, 8.96, 17.69], [3.78, 4.51, 18.07], [1.34, 5.73, 18.07], [3.9, 0.39, 18.3], [1.22, 9.85, 18.3], [1.73, 1.73, 18.52], [3.39, 8.51, 18.52], [5.73, 2.17, 18.9], [9.62, 8.06, 18.9], [2.56, 5.12, 18.97], [5.5, 8.29, 19.03], [9.85, 1.95, 19.03], [9.41, 5.95, 19.42], [5.95, 4.29, 19.42], [7.29, 6.46, 19.63], [8.06, 3.78, 19.63], [1.95, 3.9, 19.86], [3.17, 6.34, 19.86], [8.96, 2.56, 20.25], [6.4, 7.68, 20.25], [1.95, 1.22, 20.63], [3.17, 9.02, 20.63], [7.29, 8.9, 20.86], [8.06, 1.34, 20.86], [9.41, 9.41, 21.08], [5.95, 0.83, 21.08], [9.85, 3.17, 21.46], [5.5, 7.06, 21.46], [2.56, 0.0, 21.53], [5.73, 2.95, 21.59], [9.62, 7.29, 21.59], [1.73, 3.39, 21.98], [3.39, 6.85, 21.98], [3.9, 4.73, 22.19], [1.22, 5.5, 22.19], [1.37, 9.63, 22.45], [3.75, 0.64, 22.46], [0.01, 6.41, 22.82], [5.13, 3.86, 22.78], [8.85, 9.49, 23.2], [6.4, 0.52, 23.19], [8.96, 5.53, 23.35], [6.34, 4.79, 23.34], [6.89, 6.84, 23.51], [8.52, 3.38, 23.43], [0.6, 7.27, 24.07], [4.52, 3.04, 24.07], [7.67, 10.19, 24.04], [0.37, 3.25, 24.15], [4.79, 6.83, 24.43], [4.21, 0.83, 24.51], [0.88, 9.32, 24.57], [2.16, 1.44, 24.85], [3.13, 8.92, 24.74], [7.0, 9.07, 25.03], [8.34, 1.23, 24.79], [3.95, 7.75, 25.55], [1.24, 2.67, 25.41], [7.46, 6.42, 25.79], [7.83, 3.69, 25.48], [2.15, 3.85, 26.09], [2.98, 6.58, 26.19], [4.07, 4.73, 25.83], [0.69, 6.38, 27.27], [4.92, 8.35, 26.68], [0.27, 2.11, 26.58], [7.61, 4.93, 26.48], [1.15, 8.67, 27.01], [7.04, 8.27, 26.99], [8.52, 1.78, 26.83], [8.93, 9.84, 26.92], [6.21, 4.62, 27.26], [8.96, 4.86, 27.38], [10.14, 9.26, 27.89], [0.26, 0.21, 28.91], [9.45, 7.82, 28.36], [4.11, 2.99, 50.71], [4.12, 4.76, 50.6], [2.4, 2.16, 50.29], [2.41, 5.41, 49.59], [4.11, 0.36, 49.58], [2.4, 9.18, 48.94], [4.11, 6.38, 48.53], [2.4, 2.41, 48.26], [4.11, 8.2, 48.23], [2.41, 4.24, 47.91], [4.11, 1.54, 47.56], [4.12, 5.13, 46.83], [2.4, 10.12, 46.85], [4.12, 8.5, 46.2], [2.41, 5.84, 45.76], [4.09, 1.89, 45.56], [2.42, 7.66, 45.42], [4.12, 3.71, 45.21], [2.4, 1.02, 44.79], [2.41, 4.51, 44.11], [4.11, 9.63, 44.12], [2.41, 8.0, 43.44], [4.1, 5.31, 43.02], [2.39, 1.36, 42.81], [4.13, 7.13, 42.67], [2.42, 3.18, 42.45], [4.11, 0.5, 42.04], [4.11, 3.98, 41.36], [2.4, 9.1, 41.36], [4.12, 7.47, 40.69], [2.39, 4.78, 40.27], [4.09, 0.84, 40.05], [2.42, 6.6, 39.92], [4.12, 2.65, 39.7], [2.4, 10.21, 39.28], [2.41, 3.46, 38.61], [4.11, 8.58, 38.61], [2.41, 6.94, 37.93], [4.1, 4.26, 37.51], [2.39, 0.31, 37.3], [0.72, 6.08, 37.16], [2.42, 2.13, 36.94], [4.11, 9.68, 36.53], [4.11, 2.93, 35.85], [2.4, 8.05, 35.85], [0.71, 6.42, 35.18], [2.39, 3.73, 34.76], [4.1, 10.02, 34.56], [2.41, 5.54, 34.39], [0.69, 1.6, 34.18], [2.41, 9.16, 33.81], [2.36, 2.36, 33.04], [4.12, 7.55, 33.13], [2.41, 5.88, 32.39], [4.13, 3.21, 32.07], [2.42, 9.47, 31.78], [0.7, 5.05, 31.66], [2.44, 1.03, 31.44], [4.11, 8.47, 31.07], [4.14, 2.11, 30.35], [2.45, 7.1, 30.41], [0.75, 5.38, 29.5], [2.4, 2.66, 29.39], [2.45, 4.4, 29.28], [0.7, 2.99, 50.71], [0.7, 4.76, 50.6], [9.23, 2.16, 50.29], [9.24, 5.41, 49.59], [0.69, 0.36, 49.58], [9.23, 9.18, 48.94], [0.7, 6.38, 48.53], [9.23, 2.41, 48.26], [0.7, 8.2, 48.23], [9.23, 4.24, 47.91], [0.7, 1.54, 47.56], [0.71, 5.13, 46.83], [9.23, 10.12, 46.85], [0.71, 8.5, 46.2], [9.24, 5.84, 45.76], [0.68, 1.89, 45.56], [9.25, 7.66, 45.42], [0.71, 3.71, 45.21], [9.23, 1.02, 44.79], [9.23, 4.51, 44.11], [0.7, 9.63, 44.12], [9.24, 8.0, 43.44], [0.69, 5.31, 43.02], [9.21, 1.36, 42.81], [0.72, 7.13, 42.67], [9.24, 3.18, 42.45], [0.69, 0.5, 42.04], [0.7, 3.98, 41.36], [9.23, 9.1, 41.36], [0.71, 7.47, 40.69], [9.22, 4.78, 40.27], [0.68, 0.84, 40.05], [9.25, 6.6, 39.92], [0.71, 2.65, 39.7], [9.23, 10.21, 39.28], [9.23, 3.46, 38.61], [0.7, 8.58, 38.61], [9.24, 6.94, 37.93], [0.69, 4.26, 37.51], [9.21, 0.31, 37.3], [7.54, 6.08, 37.16], [9.24, 2.13, 36.94], [0.69, 9.68, 36.53], [0.7, 2.93, 35.85], [9.23, 8.05, 35.85], [7.53, 6.42, 35.18], [9.22, 3.73, 34.76], [0.69, 10.02, 34.54], [9.24, 5.55, 34.41], [7.54, 1.6, 34.22], [9.22, 9.14, 33.81], [9.29, 2.46, 33.05], [0.69, 7.53, 33.11], [9.26, 5.86, 32.43], [0.72, 3.23, 31.95], [9.24, 9.48, 31.79], [7.52, 5.06, 31.74], [9.21, 1.05, 31.49], [0.73, 8.47, 31.13], [0.66, 1.68, 30.13], [9.14, 7.14, 30.33], [7.5, 5.43, 29.81], [9.16, 2.76, 29.42], [9.13, 4.53, 29.13], [7.52, 2.99, 50.71], [7.53, 4.76, 50.6], [5.82, 2.16, 50.29], [5.82, 5.41, 49.59], [7.52, 0.36, 49.58], [5.82, 9.18, 48.94], [7.53, 6.38, 48.53], [5.81, 2.41, 48.26], [7.53, 8.2, 48.23], [5.82, 4.24, 47.91], [7.52, 1.54, 47.56], [7.53, 5.13, 46.83], [5.81, 10.12, 46.85], [7.53, 8.5, 46.2], [5.83, 5.84, 45.76], [7.51, 1.89, 45.56], [5.84, 7.66, 45.42], [7.54, 3.71, 45.21], [5.81, 1.02, 44.79], [5.82, 4.51, 44.11], [7.52, 9.63, 44.12], [5.83, 8.0, 43.44], [7.51, 5.31, 43.02], [5.8, 1.36, 42.81], [7.54, 7.13, 42.67], [5.83, 3.18, 42.45], [7.52, 0.5, 42.04], [7.53, 3.98, 41.36], [5.82, 9.1, 41.36], [7.53, 7.47, 40.69], [5.81, 4.78, 40.27], [7.51, 0.84, 40.05], [5.84, 6.6, 39.92], [7.54, 2.65, 39.7], [5.81, 10.21, 39.28], [5.82, 3.46, 38.61], [7.52, 8.58, 38.61], [5.83, 6.94, 37.93], [7.51, 4.26, 37.51], [5.8, 0.31, 37.3], [4.13, 6.08, 37.16], [5.83, 2.13, 36.94], [7.52, 9.68, 36.53], [7.53, 2.93, 35.85], [5.82, 8.05, 35.85], [4.12, 6.42, 35.18], [5.81, 3.73, 34.76], [7.53, 10.03, 34.55], [5.82, 5.55, 34.41], [4.09, 1.59, 34.22], [5.82, 9.18, 33.8], [5.81, 2.26, 33.16], [7.53, 7.57, 33.13], [5.81, 5.92, 32.45], [7.49, 3.22, 32.07], [5.8, 9.47, 31.75], [4.13, 5.02, 31.7], [5.79, 1.05, 31.46], [7.51, 8.55, 31.06], [7.51, 2.0, 30.46], [5.84, 7.01, 30.44], [4.16, 5.22, 29.66], [5.9, 2.69, 29.39], [5.92, 4.49, 29.04]], "relaxed_positions_A": [[3.49, 2.33, 6.89], [5.06, 0.03, 6.93], [4.61, 1.43, 7.59], [4.05, 5.01, 8.04], [1.18, 4.82, 8.16], [3.74, 0.78, 8.9], [1.82, 2.1, 8.41], [3.84, 8.92, 8.16], [5.82, 2.28, 8.35], [2.65, 5.07, 8.84], [5.63, 8.19, 8.8], [9.8, 1.55, 8.79], [9.57, 5.41, 9.53], [5.77, 4.24, 9.15], [7.5, 6.41, 9.48], [8.19, 3.72, 9.15], [2.71, 3.66, 9.79], [2.65, 6.43, 9.71], [9.01, 2.44, 9.83], [6.51, 7.58, 10.01], [1.73, 1.22, 10.59], [3.14, 9.02, 10.42], [7.3, 8.87, 10.7], [8.12, 1.49, 10.82], [9.4, 9.43, 10.9], [5.98, 0.85, 10.84], [10.0, 3.43, 10.81], [5.53, 6.95, 11.17], [2.54, 0.01, 11.3], [5.63, 3.02, 11.28], [9.67, 7.29, 11.34], [1.87, 3.36, 11.81], [3.34, 6.97, 11.64], [3.84, 4.78, 12.07], [1.18, 5.47, 11.94], [1.36, 9.54, 12.22], [3.79, 0.63, 12.17], [0.01, 6.4, 12.57], [5.08, 3.88, 12.57], [8.9, 9.62, 12.95], [6.46, 0.61, 12.95], [9.02, 5.5, 13.18], [6.34, 4.73, 13.18], [6.85, 6.85, 13.4], [8.51, 3.39, 13.4], [0.61, 7.29, 13.78], [4.51, 2.95, 13.78], [7.68, 0.0, 13.85], [0.39, 3.17, 13.91], [4.73, 7.06, 13.91], [4.29, 0.83, 14.3], [0.83, 9.41, 14.3], [2.17, 1.34, 14.51], [2.95, 8.9, 14.51], [7.06, 9.02, 14.74], [8.29, 1.22, 14.74], [3.84, 7.68, 15.13], [1.28, 2.56, 15.13], [7.06, 6.34, 15.51], [8.29, 3.9, 15.51], [2.17, 3.78, 15.74], [2.95, 6.46, 15.74], [4.29, 4.29, 15.96], [0.83, 5.95, 15.96], [4.73, 8.29, 16.34], [0.39, 1.95, 16.34], [7.68, 5.12, 16.41], [0.61, 8.06, 16.47], [4.51, 2.17, 16.47], [6.85, 8.51, 16.86], [8.51, 1.73, 16.86], [9.02, 9.85, 17.07], [6.34, 0.39, 17.07], [6.46, 4.51, 17.3], [8.9, 5.73, 17.3], [5.12, 1.28, 17.69], [10.24, 8.96, 17.69], [3.78, 4.51, 18.07], [1.34, 5.73, 18.07], [3.9, 0.39, 18.3], [1.22, 9.85, 18.3], [1.73, 1.73, 18.52], [3.39, 8.51, 18.52], [5.73, 2.17, 18.9], [9.62, 8.06, 18.9], [2.56, 5.12, 18.97], [5.5, 8.29, 19.03], [9.85, 1.95, 19.03], [9.41, 5.95, 19.42], [5.95, 4.29, 19.42], [7.29, 6.46, 19.63], [8.06, 3.78, 19.63], [1.95, 3.9, 19.86], [3.17, 6.34, 19.86], [8.96, 2.56, 20.25], [6.4, 7.68, 20.25], [1.95, 1.22, 20.63], [3.17, 9.02, 20.63], [7.29, 8.9, 20.86], [8.06, 1.34, 20.86], [9.41, 9.41, 21.08], [5.95, 0.83, 21.08], [9.85, 3.17, 21.46], [5.5, 7.06, 21.46], [2.56, 0.0, 21.53], [5.73, 2.95, 21.59], [9.62, 7.29, 21.59], [1.73, 3.39, 21.98], [3.39, 6.85, 21.98], [3.9, 4.73, 22.19], [1.22, 5.5, 22.19], [1.36, 9.62, 22.42], [3.76, 0.63, 22.44], [0.0, 6.4, 22.84], [5.12, 3.85, 22.82], [8.89, 9.61, 23.16], [6.37, 0.42, 23.17], [8.99, 5.48, 23.35], [6.34, 4.79, 23.32], [6.84, 6.85, 23.55], [8.44, 3.37, 23.41], [0.57, 7.3, 24.07], [4.58, 2.94, 24.04], [7.67, 10.19, 24.04], [0.26, 2.98, 23.98], [4.79, 7.03, 24.28], [4.24, 0.87, 24.5], [0.9, 9.35, 24.59], [2.2, 1.46, 24.86], [3.05, 8.92, 24.73], [7.16, 8.99, 25.01], [8.18, 1.25, 24.86], [3.97, 7.79, 25.49], [1.17, 2.67, 25.29], [7.43, 6.42, 25.81], [7.94, 3.75, 25.49], [1.89, 4.06, 25.69], [3.05, 6.67, 26.27], [3.82, 4.65, 26.36], [0.73, 6.44, 27.3], [4.96, 8.49, 26.56], [0.28, 2.1, 26.52], [7.66, 4.96, 26.52], [1.1, 8.78, 26.95], [7.04, 8.27, 27.0], [8.52, 1.86, 26.86], [8.86, 9.92, 27.06], [6.34, 4.57, 27.37], [9.04, 4.95, 27.41], [10.16, 9.35, 27.93], [0.36, 0.27, 28.95], [9.53, 7.89, 28.43], [4.25, 3.0, 50.76], [4.25, 4.77, 50.66], [2.54, 2.17, 50.34], [2.55, 5.42, 49.64], [4.24, 0.37, 49.64], [2.54, 9.18, 49.0], [4.25, 6.39, 48.59], [2.54, 2.41, 48.31], [4.25, 8.21, 48.29], [2.55, 4.25, 47.97], [4.25, 1.55, 47.62], [4.26, 5.14, 46.88], [2.54, 10.12, 46.91], [4.26, 8.51, 46.25], [2.55, 5.85, 45.82], [4.23, 1.9, 45.62], [2.56, 7.66, 45.48], [4.26, 3.71, 45.27], [2.54, 1.03, 44.85], [2.55, 4.52, 44.17], [4.25, 9.64, 44.17], [2.55, 8.0, 43.5], [4.24, 5.32, 43.08], [2.53, 1.37, 42.86], [4.27, 7.14, 42.73], [2.56, 3.19, 42.51], [4.25, 0.51, 42.09], [4.25, 3.99, 41.42], [2.54, 9.11, 41.42], [4.26, 7.48, 40.74], [2.53, 4.79, 40.33], [4.23, 0.84, 40.11], [2.56, 6.61, 39.97], [4.26, 2.66, 39.76], [2.54, 10.22, 39.34], [2.55, 3.46, 38.66], [4.25, 8.58, 38.66], [2.55, 6.95, 37.99], [4.24, 4.27, 37.57], [2.53, 0.32, 37.35], [0.86, 6.08, 37.22], [2.56, 2.14, 37.0], [4.25, 9.69, 36.58], [4.25, 2.94, 35.91], [2.54, 8.06, 35.91], [0.85, 6.42, 35.24], [2.53, 3.74, 34.82], [4.24, 10.05, 34.61], [2.55, 5.54, 34.46], [0.83, 1.62, 34.23], [2.54, 9.16, 33.86], [2.5, 2.41, 33.09], [4.26, 7.58, 33.19], [2.55, 5.9, 32.46], [4.27, 3.23, 32.12], [2.56, 9.51, 31.83], [0.85, 5.06, 31.69], [2.58, 1.06, 31.51], [4.26, 8.53, 31.13], [4.26, 2.06, 30.44], [2.64, 7.1, 30.46], [0.92, 5.42, 29.49], [2.57, 2.71, 29.49], [2.68, 4.45, 29.14], [0.84, 3.0, 50.76], [0.84, 4.77, 50.66], [9.37, 2.17, 50.34], [9.38, 5.42, 49.64], [0.83, 0.37, 49.64], [9.37, 9.18, 49.0], [0.84, 6.39, 48.59], [9.37, 2.41, 48.31], [0.84, 8.21, 48.29], [9.37, 4.25, 47.97], [0.83, 1.55, 47.62], [0.85, 5.14, 46.88], [9.37, 10.12, 46.91], [0.85, 8.51, 46.25], [9.38, 5.85, 45.82], [0.82, 1.9, 45.62], [9.39, 7.66, 45.48], [0.85, 3.71, 45.27], [9.37, 1.03, 44.85], [9.37, 4.52, 44.17], [0.84, 9.64, 44.17], [9.38, 8.0, 43.5], [0.83, 5.32, 43.08], [9.35, 1.37, 42.86], [0.86, 7.14, 42.73], [9.38, 3.19, 42.51], [0.83, 0.51, 42.09], [0.84, 3.99, 41.42], [9.37, 9.11, 41.42], [0.85, 7.48, 40.74], [9.36, 4.79, 40.33], [0.82, 0.84, 40.11], [9.39, 6.61, 39.97], [0.85, 2.66, 39.76], [9.37, 10.22, 39.34], [9.37, 3.46, 38.66], [0.84, 8.58, 38.66], [9.38, 6.95, 37.99], [0.83, 4.27, 37.57], [9.35, 0.32, 37.35], [7.68, 6.08, 37.22], [9.38, 2.14, 37.0], [0.83, 9.69, 36.58], [0.84, 2.94, 35.91], [9.37, 8.06, 35.91], [7.67, 6.42, 35.24], [9.36, 3.74, 34.82], [0.84, 10.04, 34.59], [9.38, 5.54, 34.46], [7.68, 1.61, 34.27], [9.37, 9.15, 33.85], [9.42, 2.47, 33.1], [0.83, 7.52, 33.17], [9.4, 5.89, 32.48], [0.85, 3.25, 32.0], [9.38, 9.53, 31.83], [7.67, 5.07, 31.8], [9.34, 1.1, 31.54], [0.87, 8.53, 31.2], [0.8, 1.75, 30.16], [9.25, 7.18, 30.38], [7.65, 5.48, 29.88], [9.29, 2.82, 29.48], [9.26, 4.58, 29.15], [7.66, 3.0, 50.76], [7.67, 4.77, 50.66], [5.96, 2.17, 50.34], [5.96, 5.42, 49.64], [7.66, 0.37, 49.64], [5.96, 9.18, 49.0], [7.67, 6.39, 48.59], [5.95, 2.41, 48.31], [7.66, 8.21, 48.29], [5.96, 4.25, 47.97], [7.66, 1.55, 47.62], [7.67, 5.14, 46.88], [5.95, 10.12, 46.91], [7.67, 8.51, 46.25], [5.97, 5.85, 45.82], [7.65, 1.9, 45.62], [5.98, 7.66, 45.48], [7.68, 3.71, 45.27], [5.95, 1.03, 44.85], [5.96, 4.52, 44.17], [7.66, 9.64, 44.17], [5.97, 8.0, 43.5], [7.65, 5.32, 43.08], [5.94, 1.37, 42.86], [7.68, 7.14, 42.73], [5.97, 3.19, 42.51], [7.66, 0.51, 42.09], [7.67, 3.99, 41.42], [5.96, 9.11, 41.42], [7.67, 7.48, 40.74], [5.95, 4.79, 40.33], [7.65, 0.84, 40.11], [5.98, 6.61, 39.97], [7.68, 2.66, 39.76], [5.95, 10.22, 39.34], [5.96, 3.46, 38.66], [7.66, 8.58, 38.66], [5.97, 6.95, 37.99], [7.65, 4.27, 37.57], [5.94, 0.32, 37.35], [4.27, 6.08, 37.22], [5.97, 2.14, 37.0], [7.66, 9.69, 36.58], [7.67, 2.94, 35.91], [5.96, 8.06, 35.91], [4.26, 6.42, 35.24], [5.95, 3.74, 34.82], [7.67, 10.06, 34.61], [5.96, 5.55, 34.48], [4.23, 1.61, 34.27], [5.96, 9.19, 33.85], [5.95, 2.31, 33.21], [7.67, 7.59, 33.19], [5.95, 5.95, 32.52], [7.63, 3.24, 32.14], [5.95, 9.51, 31.82], [4.27, 5.04, 31.77], [5.94, 1.07, 31.53], [7.65, 8.59, 31.13], [7.65, 2.04, 30.51], [5.97, 7.03, 30.5], [4.31, 5.4, 29.76], [5.99, 2.74, 29.51], [6.06, 4.54, 29.14]], "largest_force_eV_per_A": 0.033}, "notes_on_the_results": {"warnings": ["Bi₄Si₃O₁₂'s bare levels, and so the dipole, are those of its partly filled plane, and may be far from a real surface's. So may the line-up, where the crystals hardly bond.", "In the slab of ScAlCO, the elements' potentials have shifted from the bulk's by amounts that differ by 0.31 eV, and their mean places its edges.", "ScAlCO's bare levels, and so the dipole, are those of its partly filled plane, and may be far from a real surface's. So may the line-up, where the crystals hardly bond.", "The joined cell has rearranged, moving an atom of Bi in Bi₄Si₃O₁₂ by 1.2 Å, and another search could end elsewhere.", "Alone, the slab of Bi₄Si₃O₁₂ has rearranged, moving an atom of O by 1.7 Å. Its bare levels are that slab's, and the work is measured against it.", "The comparison with measurements had no search of the whole zone, and took every spin–orbit shift from r²SCAN, so it doesn't test how the edges of Bi₄Si₃O₁₂ are found here."]}, "run_times": ["structure search with the learned potential PET-MAD and D3 (344 atoms): 2,012 s on 16 vCPUs (AMD EPYC).", "r²SCAN+rVV10 potentials and edges of a bulk crystal in our DFT code, 2 runs (8 to 38 atoms): 5 to 25 s each on 16 vCPUs (AMD EPYC).", "HSE06 band edges of a bulk crystal in our DFT code (38 atoms): 42 s on 60 vCPUs (AMD EPYC).", "HSE06 band edges of a bulk crystal in our DFT code (8 atoms): 6 s on 16 vCPUs (AMD EPYC).", "r²SCAN+rVV10 relaxation of a slab in our DFT code, 4 runs (152 to 344 atoms): 183 to 3,727 s each on 16 vCPUs (AMD EPYC, Intel Xeon).", "r²SCAN+rVV10 single point of a slab in our DFT code, 3 runs (152 to 344 atoms): 54 to 366 s each on 16 vCPUs (AMD EPYC).", "HSE06 band edges of Bi₄Si₃O₁₂, at listed points and over the zone, in our DFT code (38 atoms): 83 s on 16 vCPUs (Intel Xeon).", "HSE06 band edges of Bi₄Si₃O₁₂ over the zone, without and with spin–orbit coupling, each started from r²SCAN, in our DFT code (38 atoms): 3,776 s on 16 vCPUs (Intel Xeon).", "HSE06 band edges of ScAlCO, at listed points and over the zone, in our DFT code (8 atoms): 12 s on 16 vCPUs (Intel Xeon)."]}